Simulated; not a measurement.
{"reaction": "Hf(CH3)Cl3 + Al(CH3)3 → Hf(CH3)2Cl2 + Al(CH3)2Cl", "what": "Exchange of ligands in the gas: Cl on Hf changes places with CH3 on the Al of Al(CH3)3.", "about": "One reaction of two uncharged molecules in the gas. The first is a precursor for atomic layer or chemical vapour deposition, a fragment of one or the product of its earlier exchanges, and the other a co-reactant, etchant, by-product or radical that it may meet. Such reactions run where doses overlap, and are only analogues of those on a surface. The reaction was listed by rule, so the same pair may react faster in another way, and its molecules may never have been made. Each is taken as a monomer, though some, such as BH3 and many of Al's, dimerise. Formulas show which atoms are joined, and no multiple bonds.", "method": {"program": "PySCF 2.15.1, in Gaussian basis sets with density fitting. Elements beyond Kr have scalar-relativistic core potentials, and lighter ones no relativity.", "search": "The learned potential OrbMol-v2 searched each molecule's shapes, conformers and spins. It sought the path from random guesses with the bonds half made, and by drawing the free molecules together, and followed each saddle down on both sides. Isomers of one complex are taken to interconvert freely.", "structures": "The lowest few forms of each molecule and the lowest path's saddles were relaxed in ωB97X-D3(BJ), in def2-TZVP with def2-SVP on C and H. So were that path's intermediates, and the reactants' complex and the deepest one where the potential binds them by over 34 kJ/mol, in one whole spin. That functional also gave the harmonic vibrations (by finite differences), the dipoles, the Mayer bond orders and the Hirshfeld charges, whose free atoms are spherical, spin-restricted Hartree–Fock ones.", "energies": "Single points on those structures in def2-TZVPD, with no counterpoise correction. ωB97M-V is the main method, and each molecule has the spin that is lowest in it. Open shells are unrestricted, and so is a singlet saddle, pair's complex or molecule with a partly filled d shell, where ωB97X-D3(BJ) finds that lower. Those states were tested for stability only in that functional, from which the others start. The d⁰ molecules of Cr, Ru and Os were tested too, unless a doubt says otherwise, but are taken as open shells only where all four functionals prefer that by 8 kJ/mol or more, since exact exchange favours it. Other singlet molecules are restricted and untested. r²SCAN has no exact exchange, and usually puts barriers too low. Spin–orbit coupling is left out, but for the levels of free O, OH and halogen atoms, which are from separate first-order PBE0 runs in our DFT code.", "CCSD(T)": "On restricted Hartree–Fock orbitals with a frozen core, in def2-TZVPP, plus MP2's change on going to def2-QZVPP. It isn't extrapolated to a complete basis. Transition metals' outer s and p shells, and the d shells of Ga to Br and In to I, are correlated in these valence bases with no counterpoise correction, which overbinds their saddles and complexes (by up to 26 kJ/mol, or 39%, in a few tests in MP2).", "thermal_terms": "Ideal gases at 1 bar, of rigid rotors with unscaled harmonic vibrations, each in one conformer. The entropy of modes under about 100 cm⁻¹ is damped by Grimme's formula. All the methods share these terms.", "rates": "Transition-state theory from the free reactants over each saddle, with Eckart's tunnelling. That is in series with their meeting, as hard spheres 5 Å across, and with the products' parting, by detailed balance with such a meeting (or for a single product, with its falling apart at kT/h). They're forward rates, in the limit of high pressure, with any complex in a steady state. An error of 10 kJ/mol changes one eightfold at 300 °C. The shared entropies' error can be tenfold too, and isn't in the spread."}, "known_errors": ["Against measurements on small molecules, ωB97M-V missed three of our five marks. Its reaction enthalpies are off by 7 kJ/mol on average (8%) in 27 cases with no transition metal, which passed, and by 20 (24%) in 14 with one, which missed. Its 16 rates of abstraction are off threefold on average, which passed. Its 12 other rates are off twentyfold, and their changes between like cases by 106%, which missed. The worst are its only two of transition metals: Ti(NMe2)4 with NH3 is ten million times too slow, for no known reason, and Fe(CO)4 with H2, which changes spin, 20,000 times too fast. Its 20 activation energies are off by 7 kJ/mol (42%), which missed. In that order CCSD(T), which lacks that Ti case, is off by 6%, 16%, elevenfold, eightfold and 21%. Four more cases have no calculated rate. Nearly all the rates are of silanes and germanes, and none is of Mo, W, Ru, Rh or Ir, nor of an exchange between centres, a silylation, an addition to an oxo or a transfer of O.", "In 47 random cases with a rate, most of them small, a separate search from other random starts gave one over ten times higher in 1 (2%), by 300,000 times, and over ten times lower in 2.", "DFT refines only the potential's lowest saddle for a stage, unless that fails. "], "molecules": {"Hf(CH3)Cl3": {"spin": "singlet", "reacting_bonds": ["Hf–Cl 2.33 Å, order 1.14"], "charges_e": ["Hf +0.68"], "dipole_D": 1.23, "symmetry_number": 3}, "Al(CH3)3": {"spin": "singlet", "reacting_bonds": ["Al–C 1.96 Å, order 1.05"], "dipole_D": 0.01, "symmetry_number": 6}, "Hf(CH3)2Cl2": {"spin": "singlet", "reacting_bonds": ["Hf–C 2.19 Å, order 1.06"], "charges_e": ["Hf +0.72"], "dipole_D": 1.64, "symmetry_number": 2}, "Al(CH3)2Cl": {"spin": "singlet", "reacting_bonds": ["Al–Cl 2.11 Å, order 1.14"], "charges_e": ["Al +0.58"], "dipole_D": 2.18, "symmetry_number": 2}}, "reaction_enthalpy_at_298_K_kJ_mol": {"ωB97M-V": 23.3, "PW6B95-D3(BJ)": 25.3, "PBE0-D3(BJ)": 24.5, "r²SCAN-D4": 24.6, "CCSD(T)": 24.9, "range": "2.0 kJ/mol, 8% of their mean size", "signs": "agree"}, "of_which_zero_point_kJ_mol": -1.8, "reaction_entropy_at_298_K_J_mol_K": 16.6, "ωB97M-V_reaction_free_energy_at_1_bar_kJ_mol": {"100 °C": 17.1, "200 °C": 15.3, "300 °C": 13.5, "400 °C": 11.7}, "paths": [{"whole_spin": "singlet", "tries": 64, "path": "The lowest found. A lower one may exist.", "stages": [{"no_barrier": "On the potential the free reactants can fall together into an intermediate with both the old and the new bonds with no barrier. ωB97X-D3(BJ) single points at 24 places on that approach, from +2 to -112 kJ/mol over those molecules in their lowest spins, show none over 4 kJ/mol, though one between two of them wouldn't show, and that functional and basis tend to bind more than ωB97M-V does."}, {"no_barrier": "On the potential the free products can fall together into an intermediate with both the old and the new bonds with no barrier. ωB97X-D3(BJ) single points at 19 places on that approach, from +2 to -142 kJ/mol over those molecules in their lowest spins, show none over 4 kJ/mol, though one between two of them wouldn't show, and that functional and basis tend to bind more than ωB97M-V does."}], "lowest_complexes_found": [{"what": "the reactants' complex", "enthalpy_over_the_free_reactants_at_298_K_kJ_mol": {"ωB97M-V": -76.4, "PW6B95-D3(BJ)": -86.2, "PBE0-D3(BJ)": -81.6, "r²SCAN-D4": -78.5, "range": "9.8 kJ/mol, 12% of their mean size", "signs": "agree"}, "entropy_at_298_K_J_mol_K": -207.5, "parting": ["Hf–Cl 2.36 Å, order 1.17", "Al–C 2.04 Å, order 0.74"], "forming": ["Hf–C 2.53 Å, order 0.44", "Al–Cl 4.21 Å, order 0.00"], "other_bonds_between_the_two": ["Hf–Al 2.63 Å, order 0.28", "Hf–C 2.54 Å, order 0.44", "C–Al 2.04 Å, order 0.74"], "charge_on_the_first_reactants_atoms_e": -0.13}, {"what": "an intermediate with both the old and the new bonds", "enthalpy_over_the_free_reactants_at_298_K_kJ_mol": {"ωB97M-V": -61.9, "PW6B95-D3(BJ)": -67.6, "PBE0-D3(BJ)": -62.1, "r²SCAN-D4": -59.1, "range": "8.5 kJ/mol, 14% of their mean size", "signs": "agree"}, "entropy_at_298_K_J_mol_K": -187.8, "parting": ["Hf–Cl 2.61 Å, order 0.50", "Al–C 2.01 Å, order 0.80"], "forming": ["Hf–C 2.61 Å, order 0.35", "Al–Cl 2.26 Å, order 0.68"], "other_bonds_between_the_two": ["Hf–Al 2.78 Å, order 0.16", "Hf–C 2.62 Å, order 0.35"], "charge_on_the_first_reactants_atoms_e": -0.12}, {"what": "the products' complex", "enthalpy_over_the_free_reactants_at_298_K_kJ_mol": {"ωB97M-V": -69.1, "PW6B95-D3(BJ)": -68.3, "PBE0-D3(BJ)": -67.7, "r²SCAN-D4": -65.5, "range": "3.6 kJ/mol, 5% of their mean size", "signs": "agree"}, "entropy_at_298_K_J_mol_K": -159.9, "parting": ["Hf–Cl 2.59 Å, order 0.53", "Al–C 4.42 Å, order 0.00"], "forming": ["Hf–C 2.18 Å, order 1.12", "Al–Cl 2.28 Å, order 0.63"], "other_bonds_between_the_two": ["Cl–Al 2.30 Å, order 0.63"], "charge_on_the_first_reactants_atoms_e": 0.08}]}], "rates": {"no_saddle": "The methods enter only by the reaction's free energy, so their agreement says nothing of the rate's error.", "°C": [100, 200, 300, 400], "log10_rate_constant_cm3_per_molecule_and_s": {"ωB97M-V": [-12.0, -11.2, -10.7, -10.4], "PW6B95-D3(BJ)": [-12.3, -11.4, -10.9, -10.5], "PBE0-D3(BJ)": [-12.1, -11.4, -10.8, -10.5], "r²SCAN-D4": [-12.2, -11.4, -10.9, -10.5], "CCSD(T)": [-12.2, -11.4, -10.9, -10.5], "range": [0.3, 0.2, 0.2, 0.1]}, "ωB97M-V_log10_chance_per_collision": [-2.4, -1.7, -1.3, -1.0], "ωB97M-V_limited_at_300_°C_by": "the products' parting, so this is only a ceiling, and the need to line up can make the real rate far lower"}, "run_times": ["search over shapes, conformers and spins, with the learned potential OrbMol-v2, 4 runs (8 to 13 atoms): 17 to 33 s each on 4 vCPUs (AMD EPYC, Intel Xeon).", "ωB97X-D3(BJ) relaxations and vibrations, and single points in four functionals, in PySCF, 2 runs (8 to 11 atoms): 173 to 337 s each on 8 vCPUs (AMD EPYC).", "ωB97X-D3(BJ) relaxations and vibrations, and single points in four functionals, in PySCF, 2 runs (10 to 13 atoms): 141 to 320 s each on 4 vCPUs (AMD EPYC).", "search for a reaction's path, with the learned potential OrbMol-v2 (21 atoms): 490 s on 16 vCPUs (AMD EPYC).", "ωB97X-D3(BJ) single points along a path, in PySCF, 2 runs (21 atoms): 325 to 576 s each on 16 vCPUs (AMD EPYC).", "ωB97X-D3(BJ) relaxation of a complex, its vibrations, and single points in four functionals, in PySCF, 3 runs (21 atoms): 1,618 to 2,296 s each on 16 vCPUs (AMD EPYC, Intel Xeon).", "CCSD(T) in a triple-zeta basis, and MP2 in that and a quadruple-zeta one, in PySCF, 3 runs (8 to 13 atoms): 167 to 671 s each on 8 vCPUs (AMD EPYC, Intel Xeon).", "CCSD(T) in a triple-zeta basis, and MP2 in that and a quadruple-zeta one, in PySCF (11 atoms): 926 s on 16 vCPUs (AMD EPYC)."]}